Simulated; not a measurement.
{"material": "amorphous Si₆₀Ta₂₆Y₁₄ oxynitride with 12% N", "family": "silicate, aluminate and oxynitride glasses", "design": {"Al": 0, "Mg": 0, "Sr": 0, "La": 0, "Y": 14, "Sc": 0, "Ta": 26, "Ti": 0, "nitrogen": 12}, "nominal_atomic_percent": {"Si": 20.39, "Ta": 8.83, "Y": 4.76, "O": 58.1, "N": 7.92}, "method": "One small cell of this glass, which a learned potential quenched from the melt. r²SCAN in the DFT code relaxed the atoms without spin, in a cell whose volume the potential had set, and HSE06 was run on the result. A gap lies between a cell's highest filled and lowest empty levels at Γ, so tail and defect states count. The formation energy is from the elements' crystals and O₂ and N₂ molecules, with no correction. The quench is many orders of magnitude faster than any real melt's, and the glass has no hydrogen or pores, so a deposited film may be denser or lighter. This composition may crystallise, unmix or lose nitrogen when it is really melted.", "check_against_measurements": "None of these values has been checked against measurements.", "atoms_in_the_cell": {"N": 6, "O": 45, "Si": 16, "Ta": 7, "Y": 3}, "shows_crystalline_order": false, "formation_energy_ev_per_atom": -2.751, "r2scan_gap_ev": 3.545, "hse06_gap_ev": 4.534, "relaxation": {"converged": true, "steps": 9, "energy_change_ev": -0.174, "largest_force_left_ev_per_angstrom": 0.046}, "structure_from_the_learned_potential": {"cubic_cell_side_angstrom": 10.388, "positions_angstrom": {"N": [[6.187, 8.958, 7.277], [7.921, 3.261, 5.399], [8.782, 4.507, 0.638], [1.189, 5.509, 4.612], [3.124, 6.878, 2.967], [4.555, 1.149, 6.255]], "O": [[6.077, 6.156, 6.673], [1.22, 6.242, 7.217], [6.434, 3.125, 0.415], [9.723, 1.387, 6.2], [2.19, 7.576, 0.525], [8.353, 9.664, 1.685], [0.327, 9.072, 5.698], [0.481, 4.5, 9.733], [9.067, 1.218, 10.259], [8.13, 6.045, 5.468], [6.718, 7.2, 9.381], [7.898, 8.555, 4.326], [6.402, 5.673, 1.082], [4.814, 7.69, 0.818], [0.311, 7.15, 2.822], [2.929, 8.686, 4.878], [7.408, 1.66, 7.557], [1.488, 4.949, 1.889], [3.217, 3.354, 5.212], [3.614, 6.174, 5.617], [3.233, 0.954, 3.845], [5.358, 7.739, 4.544], [8.564, 4.971, 8.228], [0.849, 2.165, 0.69], [9.783, 3.527, 3.07], [8.399, 7.828, 7.291], [6.542, 0.752, 0.672], [4.319, 1.514, 1.404], [5.158, 0.862, 9.125], [0.69, 9.903, 3.004], [1.836, 1.153, 5.882], [4.281, 3.022, 9.755], [5.861, 3.953, 7.797], [8.279, 1.532, 3.277], [0.927, 3.477, 6.698], [7.348, 0.49, 5.357], [3.15, 4.56, 7.928], [5.635, 10.368, 3.161], [7.945, 9.456, 9.446], [0.721, 1.498, 8.446], [0.738, 9.967, 10.256], [3.42, 9.457, 2.055], [9.931, 6.829, 9.852], [7.227, 3.944, 2.825], [4.551, 5.673, 9.561]], "Si": [[8.14, 1.704, 6.108], [1.527, 6.122, 3.086], [5.331, 1.887, 0.113], [3.371, 1.776, 5.323], [3.781, 7.318, 4.505], [7.941, 0.128, 0.298], [4.168, 0.407, 2.54], [5.639, 6.577, 0.01], [0.683, 1.926, 6.906], [0.296, 1.062, 9.968], [3.384, 7.89, 1.581], [7.184, 4.268, 1.226], [8.313, 3.128, 3.698], [4.529, 4.208, 8.719], [7.351, 8.357, 8.424], [9.406, 5.313, 9.627]], "Ta": [[6.833, 7.674, 5.773], [1.512, 9.886, 4.599], [5.824, 0.534, 7.427], [7.342, 4.729, 6.768], [2.223, 4.865, 6.059], [7.461, 10.211, 3.466], [0.134, 3.775, 1.317]], "Y": [[0.024, 8.454, 1.133], [10.133, 6.997, 5.758], [1.912, 6.099, 9.247]]}}, "structure_relaxed_by_dft": {"cubic_cell_side_angstrom": 10.388, "positions_angstrom": {"N": [[6.231, 8.97, 7.25], [7.952, 3.277, 5.38], [8.784, 4.512, 0.62], [1.181, 5.424, 4.58], [3.112, 6.866, 2.972], [4.59, 1.133, 6.251]], "O": [[6.065, 6.141, 6.673], [1.155, 6.2, 7.19], [6.423, 3.157, 0.439], [9.732, 1.356, 6.183], [2.17, 7.562, 0.558], [8.381, 9.665, 1.679], [0.272, 9.061, 5.64], [0.467, 4.488, 9.703], [9.082, 1.248, 10.272], [8.113, 6.034, 5.482], [6.721, 7.237, 9.384], [7.869, 8.572, 4.33], [6.437, 5.724, 1.095], [4.806, 7.71, 0.822], [0.302, 7.175, 2.926], [2.901, 8.659, 4.903], [7.426, 1.685, 7.524], [1.452, 4.99, 1.841], [3.214, 3.343, 5.259], [3.569, 6.15, 5.622], [3.27, 0.972, 3.847], [5.325, 7.735, 4.578], [8.567, 4.976, 8.212], [0.909, 2.164, 0.658], [9.765, 3.492, 3.0], [8.391, 7.774, 7.29], [6.572, 0.773, 0.719], [4.328, 1.507, 1.418], [5.236, 0.881, 9.141], [0.724, 9.906, 3.009], [1.846, 1.142, 5.89], [4.273, 3.011, 9.757], [5.869, 3.987, 7.83], [8.201, 1.568, 3.233], [0.895, 3.459, 6.708], [7.379, 0.501, 5.321], [3.146, 4.58, 7.961], [5.639, 10.325, 3.181], [7.95, 9.502, 9.428], [0.713, 1.453, 8.44], [0.737, 9.962, 10.288], [3.424, 9.448, 2.077], [9.926, 6.827, 9.853], [7.223, 4.008, 2.833], [4.571, 5.679, 9.595]], "Si": [[8.16, 1.71, 6.083], [1.511, 6.113, 3.084], [5.347, 1.9, 0.139], [3.387, 1.769, 5.335], [3.754, 7.299, 4.522], [7.959, 0.151, 0.303], [4.176, 0.4, 2.557], [5.648, 6.602, 0.017], [0.682, 1.911, 6.904], [0.308, 1.05, 9.972], [3.379, 7.884, 1.59], [7.194, 4.303, 1.229], [8.295, 3.15, 3.673], [4.518, 4.222, 8.745], [7.385, 8.372, 8.416], [9.404, 5.311, 9.616]], "Ta": [[6.808, 7.663, 5.79], [1.499, 9.882, 4.616], [5.846, 0.539, 7.431], [7.336, 4.718, 6.782], [2.176, 4.854, 6.069], [7.464, 10.212, 3.442], [0.152, 3.761, 1.278]], "Y": [[0.031, 8.419, 1.154], [10.128, 6.972, 5.643], [1.913, 6.09, 9.219]]}}, "run_times": ["a learned potential's quench at 7 K/ps in LAMMPS, 4 melts to a run, 4 runs (400 to 401 atoms): 3,691 to 4,329 s each on 4 vCPUs (AMD EPYC).", "a learned potential's quench of 6 small cells in LAMMPS (82 atoms): 302 s on 4 vCPUs (AMD EPYC).", "r²SCAN relaxation, 6 runs (77 to 82 atoms): 64 to 81 s each on 16 vCPUs (Intel Xeon).", "r²SCAN single point, 6 runs (77 to 82 atoms): 7 to 13 s each on 16 vCPUs (Intel Xeon).", "HSE06 single point, 6 runs (77 to 82 atoms): 19 to 30 s each on 16 vCPUs (Intel Xeon)."]}